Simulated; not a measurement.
{"reaction": "SiH2I2 + CH3CH2OH → SiH2IOCH2CH3 + HI", "what": "Protolysis in the gas: the CH3CH2O of CH3CH2OH takes the place of I on Si, and that leaves with its H.", "about": "One reaction of two uncharged molecules in the gas. The first is a precursor for atomic layer or chemical vapour deposition, a fragment of one or the product of its earlier exchanges, and the other a co-reactant, etchant, by-product or radical that it may meet. Such reactions run where doses overlap, and are only analogues of those on a surface. The reaction was listed by rule, so the same pair may react faster in another way, and its molecules may never have been made. Each is taken as a monomer, though some, such as BH3 and many of Al's, dimerise. Formulas show which atoms are joined, and no multiple bonds.", "method": {"program": "PySCF 2.15.1, in Gaussian basis sets with density fitting. Elements beyond Kr have scalar-relativistic core potentials, and lighter ones no relativity.", "search": "The learned potential OrbMol-v2 searched each molecule's shapes, conformers and spins. It sought the path from random guesses with the bonds half made, and by drawing the free molecules together, and followed each saddle down on both sides. Isomers of one complex are taken to interconvert freely.", "structures": "The lowest few forms of each molecule and the lowest path's saddles were relaxed in ωB97X-D3(BJ), in def2-TZVP with def2-SVP on C and H. So were that path's intermediates, and the reactants' complex and the deepest one where the potential binds them by over 34 kJ/mol, in one whole spin. That functional also gave the harmonic vibrations (by finite differences), the dipoles, the Mayer bond orders and the Hirshfeld charges, whose free atoms are spherical, spin-restricted Hartree–Fock ones.", "energies": "Single points on those structures in def2-TZVPD, with no counterpoise correction. ωB97M-V is the main method, and each molecule has the spin that is lowest in it. Open shells are unrestricted, and so is a singlet saddle, pair's complex or molecule with a partly filled d shell, where ωB97X-D3(BJ) finds that lower. Those states were tested for stability only in that functional, from which the others start. The d⁰ molecules of Cr, Ru and Os were tested too, unless a doubt says otherwise, but are taken as open shells only where all four functionals prefer that by 8 kJ/mol or more, since exact exchange favours it. Other singlet molecules are restricted and untested. r²SCAN has no exact exchange, and usually puts barriers too low. Spin–orbit coupling is left out, but for the levels of free O, OH and halogen atoms, which are from separate first-order PBE0 runs in our DFT code.", "CCSD(T)": "On restricted Hartree–Fock orbitals with a frozen core, in def2-TZVPP, plus MP2's change on going to def2-QZVPP. It isn't extrapolated to a complete basis. Transition metals' outer s and p shells, and the d shells of Ga to Br and In to I, are correlated in these valence bases with no counterpoise correction, which overbinds their saddles and complexes (by up to 26 kJ/mol, or 39%, in a few tests in MP2).", "thermal_terms": "Ideal gases at 1 bar, of rigid rotors with unscaled harmonic vibrations, each in one conformer. The entropy of modes under about 100 cm⁻¹ is damped by Grimme's formula. All the methods share these terms.", "rates": "Transition-state theory from the free reactants over each saddle, with Eckart's tunnelling. That is in series with their meeting, as hard spheres 5 Å across, and with the products' parting, by detailed balance with such a meeting (or for a single product, with its falling apart at kT/h). They're forward rates, in the limit of high pressure, with any complex in a steady state. An error of 10 kJ/mol changes one eightfold at 300 °C. The shared entropies' error can be tenfold too, and isn't in the spread."}, "known_errors": ["Against measurements on small molecules, ωB97M-V missed three of our five marks. Its reaction enthalpies are off by 7 kJ/mol on average (8%) in 27 cases with no transition metal, which passed, and by 20 (24%) in 14 with one, which missed. Its 16 rates of abstraction are off threefold on average, which passed. Its 12 other rates are off twentyfold, and their changes between like cases by 106%, which missed. The worst are its only two of transition metals: Ti(NMe2)4 with NH3 is ten million times too slow, for no known reason, and Fe(CO)4 with H2, which changes spin, 20,000 times too fast. Its 20 activation energies are off by 7 kJ/mol (42%), which missed. In that order CCSD(T), which lacks that Ti case, is off by 6%, 16%, elevenfold, eightfold and 21%. Four more cases have no calculated rate. Nearly all the rates are of silanes and germanes, and none is of Mo, W, Ru, Rh or Ir, nor of an exchange between centres, a silylation, an addition to an oxo or a transfer of O.", "In 47 random cases with a rate, most of them small, a separate search from other random starts gave one over ten times higher in 1 (2%), by 300,000 times, and over ten times lower in 2.", "DFT refines only the potential's lowest saddle for a stage, unless that fails. "], "molecules": {"SiH2I2": {"spin": "singlet", "reacting_bonds": ["Si–I 2.41 Å, order 1.18"], "charges_e": ["Si +0.24"], "dipole_D": 0.84, "symmetry_number": 2}, "CH3CH2OH": {"spin": "singlet", "reacting_bonds": ["H–O 0.96 Å, order 0.98"], "dipole_D": 1.66, "symmetry_number": 1}, "SiH2IOCH2CH3": {"spin": "singlet", "reacting_bonds": ["Si–O 1.63 Å, order 1.21"], "charges_e": ["Si +0.36"], "dipole_D": 1.74, "symmetry_number": 1}, "HI": {"spin": "singlet", "reacting_bonds": ["H–I 1.61 Å, order 0.99"], "dipole_D": 0.51, "symmetry_number": 1}}, "reaction_enthalpy_at_298_K_kJ_mol": {"ωB97M-V": -32.1, "PW6B95-D3(BJ)": -25.7, "PBE0-D3(BJ)": -19.3, "r²SCAN-D4": -29.5, "CCSD(T)": -30.8, "range": "12.8 kJ/mol, 47% of their mean size", "signs": "agree"}, "of_which_zero_point_kJ_mol": -10.7, "reaction_entropy_at_298_K_J_mol_K": -12.6, "ωB97M-V_reaction_free_energy_at_1_bar_kJ_mol": {"100 °C": -27.0, "200 °C": -25.2, "300 °C": -23.4, "400 °C": -21.7}, "paths": [{"whole_spin": "singlet", "tries": 264, "path": "The lowest found. A lower one may exist.", "stages": [{"saddle_between": "the reactants' complex and the products' complex, by descents in DFT", "imaginary_mode_cm-1": "37i", "enthalpy_over_the_free_reactants_at_298_K_kJ_mol": {"ωB97M-V": 15.9, "PW6B95-D3(BJ)": 18.8, "PBE0-D3(BJ)": 14.6, "r²SCAN-D4": 12.6, "CCSD(T)": 20.1, "range": "7.5 kJ/mol, 46% of their mean size", "signs": "agree"}, "of_which_zero_point_kJ_mol": 4.3, "entropy_at_298_K_J_mol_K": -177.4, "parting": ["Si–I 2.93 Å, order 0.53", "H–O 1.03 Å, order 0.73"], "forming": ["Si–O 1.79 Å, order 0.76", "H–I 2.18 Å, order 0.30"], "charge_on_the_first_reactants_atoms_e": -0.28, "structure_Å": "I 0.00 0.00 0.00; Si 1.46 0.88 -1.80; H 2.72 1.05 -1.08; H 1.23 -0.11 -2.85; I 2.88 2.28 -3.95; C -1.40 1.79 -3.30; H -2.47 2.02 -3.42; H -1.30 0.72 -3.09; H -0.89 2.03 -4.25; C -0.85 2.62 -2.16; H -0.97 3.70 -2.32; H -1.29 2.35 -1.19; O 0.60 2.43 -2.00; H 1.15 2.86 -2.76"}]}], "rates": {"°C": [100, 200, 300, 400], "log10_rate_constant_cm3_per_molecule_and_s": {"ωB97M-V": [-18.0, -17.4, -16.9, -16.6], "PW6B95-D3(BJ)": [-18.4, -17.7, -17.2, -16.8], "PBE0-D3(BJ)": [-17.8, -17.2, -16.8, -16.5], "r²SCAN-D4": [-17.5, -17.0, -16.6, -16.4], "CCSD(T)": [-18.5, -17.8, -17.3, -16.9], "range": [1.0, 0.8, 0.7, 0.5]}, "ωB97M-V_log10_chance_per_collision": [-8.5, -8.0, -7.6, -7.3], "ωB97M-V_limited_at_300_°C_by": "a saddle", "ωB97M-V_tunnelling_factor_at_the_highest_saddle": [1.0, 1.0, 1.0, 1.0]}, "run_times": ["search over shapes, conformers and spins, with the learned potential OrbMol-v2, 4 runs (2 to 12 atoms): 7 to 32 s each on 4 vCPUs (AMD EPYC, Intel Xeon).", "ωB97X-D3(BJ) relaxations and vibrations, and single points in four functionals, in PySCF, 3 runs (2 to 9 atoms): 11 to 118 s each on 4 vCPUs (AMD EPYC, Intel Xeon).", "ωB97X-D3(BJ) relaxations and vibrations, and single points in four functionals, in PySCF (12 atoms): 394 s on 8 vCPUs (AMD EPYC).", "search for a reaction's path, with the learned potential OrbMol-v2, 2 runs (14 atoms): 376 to 514 s each on 16 vCPUs (AMD EPYC).", "ωB97X-D3(BJ) saddle search and vibrations, and single points in four functionals, in PySCF (14 atoms): 1,653 s on 8 vCPUs (AMD EPYC).", "CCSD(T) in a triple-zeta basis, and MP2 in that and a quadruple-zeta one, in PySCF, 2 runs (12 to 14 atoms): 1,401 to 4,952 s each on 16 vCPUs (AMD EPYC).", "CCSD(T) in a triple-zeta basis, and MP2 in that and a quadruple-zeta one, in PySCF (5 atoms): 122 s on 8 vCPUs (AMD EPYC).", "CCSD(T) in a triple-zeta basis, and MP2 in that and a quadruple-zeta one, in PySCF, 2 runs (2 to 9 atoms): 5 to 73 s each on 4 vCPUs (AMD EPYC, Intel Xeon)."]}